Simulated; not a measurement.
{"title": "Ordered monolayers of R–SH (R = 11-hydroxyundecyl) on bare α-Al₂O₃(0001)", "method": "Plane-wave PAW DFT in VASP 6.6.1, at 0 K with no vibrations. rev-vdW-DF2 relaxed the structures, and r²SCAN+rVV10, optB88-vdW and BEEF-vdW are single points on those. The three vdW-DFs use VASP's recommended PAW datasets at 500 eV, and r²SCAN+rVV10 harder ones at 600 eV. The single points have real-space projectors, a dipole correction and on a metal a finer mesh of k-points than the relaxations. Smearing is Gaussian, of 0.15 eV on a metal and otherwise 0.03, and energies are extrapolated to none. At each density, rigid molecules with extended chains were packed from random starts, the learned potential PET-MAD-S with D3 relaxed and varied the best of those, and DFT relaxed the lowest few. The free molecule is the lowest of up to four conformers, with its chain extended. A second search on the potential began from the lowest arrangements of the heads and their protons that it had found with ethyl tails.", "known_errors": "This kind of calculation missed our marks against measured monolayers, each of which was compared at its measured density, or else at the one with the lowest energy per molecule. For 33 layers the change of work function was off by 0.5 to 0.6 eV (69 to 87%, by the functional), mostly too negative, which is about as poor as guessing one value. Only 8 of those were measured from a clean face, and there rev-vdW-DF2 was off by 0.4 eV (56%). The tilts of 22 were off by 23° (109%), mostly too large. The thicknesses of 13 were off by 18%, and the densities of 18 by 19%, both mostly too small. The energies are unchecked. A second, harder search of 55 random layers found a packing over 0.1 eV lower for 3 of them, by up to 0.3 eV (16%). It moved their changes of work function, which depend strongly on the packing, by about 0.14 eV (12%) on average, and by up to 1.6 eV. Finer k-points moved 16 layers' energies by at most 0.02 eV (0.3% on average). The layer is a perfect crystal with at most three molecules in its cell, on a flat face. So small a cell can space the heads unevenly, which overstates a layer's crowding. A real layer has disordered chains, domains and pinholes, and may rebuild the face, as thiolates do on Cu, Ag and Au by binding adatoms. The search started from the stated form of the head, with acidic protons free to move, so another form may be lower. No barrier to forming the layer, or to its falling apart, was calculated. The energies leave out the entropy that a gas loses on binding, and any solvent, so they don't by themselves say which density forms. ", "face": {"name": "bare α-Al₂O₃(0001)", "made": "The slab was cut from the bulk crystal, with 4 Al–O₃–Al layers, of which the lowest is held. Its back is bare and relaxed. It keeps the lattice constants of r²SCAN+rVV10, and was relaxed again in each layer's own cell."}, "molecule": {"formula": "C₁₁H₂₄OS", "smiles": "SCCCCCCCCCCCO", "R": "11-hydroxyundecyl"}, "equation": "R–SH → RS* + H*", "notation": "* marks what is on the face, and a negative energy is downhill from the clean face and the gas. The H* is on one of the face's anions. A tilt is from the face's normal, and the thickness runs from the clean face's highest atom to each molecule's highest, both other than H, and is averaged over the cell's molecules. The change of work function is that of the vacuum level over the face, against that under the slab. It leaves out band bending.", "layers": [{"molecules_per_nm²": 5.11, "area_per_molecule_Å²": 19.6, "molecules_in_the_cell": 1, "k_points": "4×4", "energy_of_the_equation_per_molecule_eV": {"rev-vdW-DF2": -2.34, "r²SCAN+rVV10": -2.4, "optB88-vdW": -2.8, "BEEF-vdW": -1.88}, "energy_per_area_in_rev-vdW-DF2_eV_per_nm²": -12.0, "change_of_work_function_eV": {"rev-vdW-DF2": 0.88, "r²SCAN+rVV10": 1.01, "optB88-vdW": 0.92, "BEEF-vdW": 1.04}, "tilt_of_each_tail_degrees": [29], "thickness_Å": 15.8, "gauche_bonds_within_the_cell's_tails": 0, "each_molecule's_bonds_to_the_face_Å": ["S–Al 2.22"], "packings_relaxed_with_the_potential": 157, "DFT's_other_packings_above_it_eV_per_molecule": [0.03, 0.13]}, {"molecules_per_nm²": 3.41, "area_per_molecule_Å²": 29.3, "molecules_in_the_cell": 2, "k_points": "2×4", "energy_of_the_equation_per_molecule_eV": {"rev-vdW-DF2": -2.34, "r²SCAN+rVV10": -2.44, "optB88-vdW": -2.8, "BEEF-vdW": -2.0}, "energy_per_area_in_rev-vdW-DF2_eV_per_nm²": -8.0, "change_of_work_function_eV": {"rev-vdW-DF2": 1.05, "r²SCAN+rVV10": 1.18, "optB88-vdW": 1.08, "BEEF-vdW": 1.16}, "tilt_of_each_tail_degrees": [54, 54], "thickness_Å": 11.4, "gauche_bonds_within_the_cell's_tails": 0, "each_molecule's_bonds_to_the_face_Å": ["S–Al 2.22", "S–Al 2.23"], "packings_relaxed_with_the_potential": 458, "DFT's_other_packings_above_it_eV_per_molecule": [0.06, 0.09]}, {"molecules_per_nm²": 2.56, "area_per_molecule_Å²": 39.1, "molecules_in_the_cell": 1, "k_points": "2×4", "energy_of_the_equation_per_molecule_eV": {"rev-vdW-DF2": -2.25, "r²SCAN+rVV10": -2.41, "optB88-vdW": -2.72, "BEEF-vdW": -1.71}, "energy_per_area_in_rev-vdW-DF2_eV_per_nm²": -5.7, "change_of_work_function_eV": {"rev-vdW-DF2": 0.48, "r²SCAN+rVV10": 0.57, "optB88-vdW": 0.49, "BEEF-vdW": 0.55}, "tilt_of_each_tail_degrees": [66], "thickness_Å": 8.2, "gauche_bonds_within_the_cell's_tails": 0, "each_molecule's_bonds_to_the_face_Å": ["S–Al 2.21"], "packings_relaxed_with_the_potential": 212, "DFT's_other_packings_above_it_eV_per_molecule": [0.14, 0.16]}], "between_the_densities": {"molecules_per_nm²_with_the_lowest_energy_per_molecule": {"rev-vdW-DF2": 3.41, "r²SCAN+rVV10": 3.41, "optB88-vdW": 5.11, "BEEF-vdW": 3.41}, "one_density_is_within_0.05_eV_of_the_lowest_in_every_method": true, "energy_of_each_added_molecule_eV": {"from 2.56 to 3.41 per nm²": {"rev-vdW-DF2": -2.6, "r²SCAN+rVV10": -2.5, "optB88-vdW": -3.0, "BEEF-vdW": -2.9}, "from 3.41 to 5.11 per nm²": {"rev-vdW-DF2": -2.3, "r²SCAN+rVV10": -2.3, "optB88-vdW": -2.8, "BEEF-vdW": -1.7}}, "note": "An added molecule's energy is a small difference between two layers, which magnifies their errors several times."}, "structure_of_one_layer": {"molecules_per_nm²": 5.11, "cell_Å": [[4.491, -1.556, 0.0], [-0.898, 4.668, 0.0], [0.0, 0.0, 42.0]], "atoms_Å": ["Al 0.00 0.00 1.00 held", "O 2.92 -0.97 1.14 held", "O 3.87 1.45 1.14 held", "O 1.30 1.07 1.14 held", "Al 0.90 2.59 2.00 held", "Al 2.70 0.52 2.30", "O 0.62 4.05 3.31", "O -0.21 1.62 3.29", "O 2.29 2.11 3.30", "Al -0.00 0.00 4.18", "Al 0.91 2.60 4.64", "O -0.63 3.18 5.49", "O 1.09 0.96 5.52", "O 2.24 3.60 5.51", "Al 2.65 0.51 6.44", "Al 0.04 -0.08 6.78", "O 2.49 1.94 7.64", "O 1.59 -0.51 7.58", "O 4.20 -0.09 7.89", "Al 1.06 2.63 8.35", "S 2.31 -1.27 10.41", "C 3.15 -2.59 11.37", "C 3.63 -2.05 12.71", "C 4.21 -3.17 13.59", "C 4.69 -2.68 14.95", "C 5.24 -3.80 15.84", "C 5.72 -3.31 17.21", "C 6.27 -4.42 18.09", "C 6.78 -3.94 19.45", "C 7.35 -5.06 20.31", "C 7.89 -4.58 21.66", "C 8.47 -5.70 22.50", "O 9.10 -5.11 23.66", "H 2.44 -3.42 11.52", "H 4.00 -2.98 10.79", "H 2.80 -1.56 13.25", "H 4.40 -1.28 12.54", "H 3.45 -3.95 13.73", "H 5.05 -3.65 13.05", "H 5.47 -1.90 14.82", "H 3.85 -2.18 15.48", "H 6.08 -4.30 15.31", "H 4.47 -4.57 15.97", "H 4.88 -2.81 17.73", "H 6.49 -2.53 17.07", "H 7.09 -4.94 17.56", "H 5.49 -5.19 18.25", "H 7.55 -3.16 19.30", "H 5.95 -3.44 20.00", "H 8.17 -5.56 19.75", "H 6.58 -5.83 20.47", "H 7.09 -4.07 22.23", "H 8.68 -3.82 21.50", "H 9.22 -6.26 21.90", "H 7.68 -6.41 22.81", "H 9.44 -5.83 24.22", "H 3.67 -0.32 8.72"]}, "run_times": ["rev-vdW-DF2 relaxation of a molecule in VASP, with the learned potential PET-MAD-S choosing the steps, 4 runs (37 atoms): 345 to 493 s each on 32 vCPUs (AMD EPYC, Intel Xeon).", "single points of a molecule in VASP, in rev-vdW-DF2, optB88-vdW, BEEF-vdW (37 atoms): 361 s on 32 vCPUs (AMD EPYC).", "single points of a molecule in VASP, in r²SCAN+rVV10 (37 atoms): 386 s on 32 vCPUs (Intel Xeon).", "search over packings with the learned potential PET-MAD-S and D3, 12 runs (29 to 77 atoms): 110 to 611 s each on 16 vCPUs (AMD EPYC, Intel Xeon).", "rev-vdW-DF2 relaxation in VASP, with the learned potential PET-MAD-S choosing the steps, 12 runs (57 to 134 atoms): 609 to 3,544 s each on 32 vCPUs (AMD EPYC, Intel Xeon).", "rev-vdW-DF2 relaxation in VASP, with the learned potential PET-MAD-S choosing the steps, 4 runs (20 to 40 atoms): 443 to 859 s each on 16 vCPUs (AMD EPYC).", "single points in VASP, in rev-vdW-DF2, optB88-vdW, BEEF-vdW, 4 runs (57 to 134 atoms): 391 to 1,321 s each on 32 vCPUs (AMD EPYC, Intel Xeon).", "single points in VASP, in r²SCAN+rVV10, 6 runs (20 to 134 atoms): 375 to 1,654 s each on 32 vCPUs (AMD EPYC, Intel Xeon).", "single points in VASP, in rev-vdW-DF2, with spin, 3 runs (57 to 134 atoms): 385 to 773 s each on 32 vCPUs (AMD EPYC).", "single points in VASP, in rev-vdW-DF2, optB88-vdW, BEEF-vdW, 2 runs (20 to 40 atoms): 427 to 728 s each on 16 vCPUs (AMD EPYC).", "search over packings with the learned potential PET-MAD-S and D3, 6 runs (78 to 134 atoms): 553 to 1,099 s each on 32 vCPUs (AMD EPYC, Intel Xeon)."]}